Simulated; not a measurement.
{"material": "Fm-3m Al(110) on P-4m2 Si₃Ge(112) [diamond structure (110)]", "family": "metals on semiconductors and insulators", "design": {"substrate": "Si3Ge", "film": "Al", "fit": 1}, "method": "One abrupt interface between two stoichiometric slabs in vacuum, at 0 K, with the film strained to the substrate. Indices are on the axes of each space group's standard setting. Each crystal was relaxed beforehand in r²SCAN+rVV10 in VASP. The learned potential PET-MAD ranked its faces and endings, and with D3 chose the arrangement, and but for magnetic metals and some other magnets set the film's thinning and inner displacements and each slab's far face, which DFT holds as they are. r²SCAN+rVV10 in our DFT code (PAW, 480 eV, dipole correction) relaxed up to 6 Å on each side of the interface, and the same atoms of each slab alone, for up to three pairs of endings. The values are those of the pair with the highest work of separation less the cost of its two cuts, which is the potential's less what the bare slabs gain in DFT. Band edges are those of the unstrained bulk crystals in HSE06, plus any spin–orbit shift from r²SCAN in VASP, lined up by the atoms' potentials in each slab's middle, and followed to the interface along any field there.", "check_against_measurements": {"summary": "The barriers were compared with published measurements on 249 pairs, whatever face was measured and with a pair's two barriers related by its measured gap, and were 0.45 eV off for electrons and 0.53 for holes (root mean square), with the largest misses on wide gaps. Their differences between two substrates under one metal beat predicting none, though for electrons only narrowly without the gaps of over 5 eV, but those between two metals on one substrate didn't: they were 0.44 eV off against 0.38, though 70% of those measured at 0.2 eV or more had the right sign. The works were compared with those of 62 pairs, mostly from liquid drops on ceramics or glass and then raised by 28% (the median by which the solid metals' calculated surface energies exceed their liquids' measured surface tensions), and were 0.76 J/m² too high on average, most of all on nitrides, SiC and diamond, and their differences were worse than predicting none (1.04 against 0.54 J/m²). The dipole is unchecked. Where two metals' barriers were calculated to differ by 0.65 eV or more, the measured difference was typically a third of that, so a ranking of metals is the calculation's, and may not hold in real contacts. The 25 electron barriers that were calculated at 0.6 eV or less, with 1.5 eV or more for holes, were 0.5 eV too low on average. About a fifth of the library was added after this comparison: most of its magnets, ordered alloys and semimetals, every crystal of over 24 atoms, and those with Pr, Nd or a noble gas. Eleven electron barriers with those metals, seven of them Cr's, were then 0.77 eV off, or 0.43 without Cr on BN, which was 2.2 eV too low. Three more were stopped unfinished.", "properties": {"electron barrier": {"bar": "missed, with an error in a change of substrate of 0.63 eV, against a bar of 0.40 and 1.31 for predicting no change", "least_change_taken_as_resolved": "0.65 eV"}, "hole barrier": {"bar": "missed, with an error in a change of substrate of 0.80 eV, against a bar of 0.40 and 1.71 for predicting no change", "least_change_taken_as_resolved": "0.8 eV"}}, "failed": {"a barrier's change between two metals on one substrate": "an error of 0.44 eV, against a bar of 0.40 and 0.38 for predicting no change", "work of separation": "an error in a change of 1.04 J/m², against a bar of 0.45 and 0.54 for predicting no change"}}, "known_limit": "Against measurements of liquid metals on crystals with a gap, this method's works of separation did worse than predicting no change. They are those of ideal, clean faces, and can be many times the measured ones, above all on diamond, SiC and nitrides.", "warnings": ["Si₃Ge is a small ordered cell, which stands for a crystal whose mixed atoms are usually disordered. Its gap and band edges may differ from a random one's by a few tenths of an eV.", "Nothing tests how far the two crystals would react in time, or whether this interface could be grown. Other faces, endings or oxygen contents can give very different values."], "caution": "Some of these results are doubtful; see the notes after them.", "substrate": {"formula": "Si3Ge", "space_group": "P-4m2", "lattice_lengths_A": [3.868, 3.868, 5.496], "face": "(112)", "cells_in_the_ending": 1, "outer_planes_before_relaxing": "Si₃Ge, Si₃Ge at 2.0 Å", "on_the_relaxed_bare_face": "each element's outermost atom lies at a depth of 0.0 Å for Ge and 0.3 Å for Si", "hse06_gap_eV": 0.82, "r2scan_rvv10_gap_without_spin_orbit_coupling_eV": 0.47, "spin_orbit_coupling_included": true, "bare_ionisation_energy_eV": 5.25, "bare_electron_affinity_eV": 4.43}, "film": {"formula": "Al", "space_group": "Fm-3m", "lattice_lengths_A": [3.978, 3.978, 3.978], "face": "(110)", "cells_in_the_ending": 1, "outer_planes_before_relaxing": "Al, Al at 1.4 Å, Al at 2.8 Å", "note": "The lattice lengths are the unstrained crystal's, and the bare levels the strained film's.", "bare_work_function_eV": 3.99}, "fit": "4 cells of Al(110) on 1 of Si₃Ge(112), with [1-10] along [1-10], in 42.4 Å² and 88 atoms; the film is strained by −2.5% and −2.8% in the plane and +2.9% along its normal", "values": {"electron_barrier_eV": 0.62, "hole_barrier_eV": 0.21, "work_of_separation_J_per_m2": 1.9, "shortest_distance_across_A": 2.5, "interface_dipole_eV": -1.05}, "standard_errors": {"electron_barrier_eV": 0.2, "hole_barrier_eV": 0.2, "interface_dipole_eV": 0.2}, "definitions": {"electron_barrier_eV": "The substrate's conduction edge less the Fermi level.", "hole_barrier_eV": "The Fermi level less the substrate's valence edge.", "work_of_separation_J_per_m2": "The energy to part the interface into two relaxed slabs, with the film still strained.", "shortest_distance_across_A": "The shortest distance between an atom of the substrate and one of the film.", "interface_dipole_eV": "How far joining raises the film's levels against the substrate's, from where a common vacuum level puts them.", "standard_errors": "Rough allowances for tied endings, a field in a slab, charge in r²SCAN's bands or a semimetal's gap on the k-mesh. They aren't statistical, and leave out the method's own error."}, "search": ["the learned potential PET-MAD, with D3's dispersion, relaxed 32 placings, and has a work of separation of 2.08 J/m² for this one", "Si₃Ge ends, before relaxing and in one cell of its face, in Si₃Ge, Si₃Ge at 2.0 Å", "Si₃Ge's indices are on its ordered cell's axes, and its (112) is the (110) face of its parent diamond structure", "the far face of Si₃Ge, away from the interface, is capped with hydrogen, which the count of atoms includes"], "other_endings": [], "bonding": "shortest distance across 2.50 Å (Al–Si, the film's atom first); contacts within 1.17 times their covalent radii and 0.7 Å of both atoms' shortest: Al–Si 7.1 per nm² at 2.50–2.51 Å, Al–Ge 2.4 per nm² at 2.53 Å", "structure": {"cell_A": [[5.47, 0.0, 0.0], [0.0, 7.754, 0.0], [0.0, 0.0, 50.4]], "symbols": "Si Ge Si Si Si Ge Si Si Si Ge Si Si Si Ge Si Si Si Ge Si Si Si Ge Si Si Si Ge Si Si Si Ge Si Si Si Ge Si Si Si Ge Si Si Si Ge Si Si Si Ge Si Si H H H H Al Al Al Al Al Al Al Al Al Al Al Al Al Al Al Al Al Al Al Al Al Al Al Al Al Al Al Al Al Al Al Al Al Al Al Al", "substrate_atoms": 52, "positions_from_the_learned_potential_A": [[1.41, 3.8, 8.29], [2.72, 5.78, 8.31], [2.72, 1.87, 8.32], [1.35, 7.72, 8.33], [4.11, 1.85, 10.21], [0.01, 3.82, 10.22], [5.47, 7.69, 10.24], [4.1, 5.77, 10.25], [1.37, 7.66, 12.14], [2.73, 1.87, 12.16], [2.74, 5.75, 12.17], [1.37, 3.84, 12.19], [4.1, 5.72, 14.08], [0.0, 7.68, 14.1], [0.0, 3.8, 14.1], [4.1, 1.89, 14.12], [1.37, 3.79, 16.02], [2.74, 5.75, 16.04], [2.74, 1.88, 16.04], [1.37, 7.71, 16.06], [4.1, 1.86, 17.96], [0.0, 3.82, 17.98], [0.0, 7.7, 17.98], [4.1, 5.78, 18.0], [1.37, 7.69, 19.9], [2.74, 1.89, 19.91], [2.74, 5.77, 19.91], [1.37, 3.85, 19.93], [4.1, 5.76, 21.83], [0.0, 7.72, 21.85], [0.0, 3.84, 21.85], [4.1, 1.92, 21.87], [1.37, 3.83, 23.77], [2.74, 5.79, 23.79], [2.74, 1.91, 23.79], [1.37, 7.75, 23.81], [4.1, 1.88, 25.71], [0.0, 3.84, 25.74], [5.47, 7.72, 25.72], [4.11, 5.81, 25.75], [1.38, 7.69, 27.63], [2.73, 1.9, 27.67], [2.72, 5.78, 27.65], [1.38, 3.86, 27.69], [4.05, 5.74, 29.58], [0.03, 7.7, 29.6], [5.47, 3.86, 29.59], [4.1, 1.91, 29.63], [0.53, 3.8, 7.08], [3.62, 5.8, 7.07], [3.58, 1.84, 7.1], [0.48, 7.72, 7.11], [3.39, 0.96, 43.33], [4.76, 6.77, 41.94], [3.39, 4.83, 40.46], [4.76, 6.77, 39.05], [3.39, 0.96, 37.58], [4.76, 6.77, 36.14], [3.39, 0.95, 34.73], [4.75, 6.76, 33.23], [3.35, 1.04, 31.85], [3.39, 4.83, 43.33], [4.76, 2.89, 41.94], [3.39, 0.96, 40.46], [4.76, 2.89, 39.05], [3.39, 4.83, 37.58], [4.76, 2.89, 36.14], [3.39, 4.83, 34.74], [4.75, 2.9, 33.24], [3.35, 4.9, 31.82], [0.66, 0.96, 43.33], [2.03, 6.77, 41.94], [0.66, 4.83, 40.46], [2.02, 6.77, 39.05], [0.66, 0.96, 37.58], [2.02, 6.77, 36.15], [0.66, 0.96, 34.73], [2.02, 6.76, 33.25], [0.68, 0.88, 31.86], [0.66, 4.83, 43.33], [2.03, 2.89, 41.94], [0.66, 0.96, 40.46], [2.02, 2.89, 39.05], [0.66, 4.83, 37.58], [2.02, 2.89, 36.15], [0.65, 4.84, 34.74], [2.02, 2.91, 33.26], [0.67, 4.76, 31.82]], "relaxed_positions_A": [[1.41, 3.8, 8.29], [2.72, 5.78, 8.31], [2.72, 1.87, 8.32], [1.35, 7.72, 8.33], [4.11, 1.85, 10.21], [0.01, 3.82, 10.22], [5.47, 7.69, 10.24], [4.1, 5.77, 10.25], [1.37, 7.66, 12.14], [2.73, 1.87, 12.16], [2.74, 5.75, 12.17], [1.37, 3.84, 12.19], [4.1, 5.72, 14.08], [0.0, 7.68, 14.1], [0.0, 3.8, 14.1], [4.1, 1.89, 14.12], [1.37, 3.79, 16.02], [2.74, 5.75, 16.04], [2.74, 1.88, 16.04], [1.37, 7.71, 16.06], [4.1, 1.86, 17.96], [0.0, 3.82, 17.98], [0.0, 7.7, 17.98], [4.1, 5.78, 18.0], [1.37, 7.69, 19.9], [2.74, 1.89, 19.91], [2.74, 5.77, 19.91], [1.37, 3.85, 19.93], [4.1, 5.76, 21.83], [0.0, 7.72, 21.85], [0.0, 3.84, 21.85], [4.1, 1.92, 21.87], [1.37, 3.83, 23.77], [2.74, 5.79, 23.79], [2.74, 1.91, 23.79], [1.37, 7.75, 23.81], [4.1, 1.89, 25.71], [0.0, 3.84, 25.73], [5.47, 7.72, 25.73], [4.11, 5.8, 25.74], [1.37, 7.7, 27.64], [2.73, 1.9, 27.68], [2.72, 5.78, 27.65], [1.38, 3.86, 27.69], [4.05, 5.74, 29.59], [0.04, 7.68, 29.62], [5.48, 3.86, 29.59], [4.11, 1.91, 29.63], [0.53, 3.8, 7.08], [3.62, 5.8, 7.07], [3.58, 1.84, 7.1], [0.48, 7.72, 7.11], [3.39, 0.96, 43.4], [4.76, 6.78, 42.01], [3.39, 4.84, 40.53], [4.76, 6.78, 39.11], [3.39, 0.96, 37.65], [4.76, 6.78, 36.16], [3.39, 0.96, 34.74], [4.75, 6.78, 33.26], [3.35, 1.05, 31.85], [3.39, 4.84, 43.4], [4.76, 2.9, 42.01], [3.39, 0.96, 40.53], [4.76, 2.9, 39.11], [3.39, 4.84, 37.65], [4.75, 2.9, 36.16], [3.39, 4.84, 34.75], [4.75, 2.91, 33.27], [3.34, 4.92, 31.84], [0.66, 0.96, 43.4], [2.02, 6.78, 42.01], [0.65, 4.84, 40.53], [2.02, 6.78, 39.11], [0.65, 0.96, 37.65], [2.02, 6.78, 36.18], [0.65, 0.96, 34.75], [2.02, 6.77, 33.28], [0.69, 0.89, 31.87], [0.66, 4.84, 43.4], [2.02, 2.9, 42.01], [0.65, 0.96, 40.53], [2.02, 2.9, 39.11], [0.65, 4.84, 37.65], [2.02, 2.9, 36.18], [0.65, 4.84, 34.75], [2.02, 2.91, 33.28], [0.69, 4.76, 31.83]], "largest_force_eV_per_A": 0.038}, "notes_on_the_results": {"warnings": ["Alone, the slab of Si₃Ge has states deep in its gap, as a face that isn't fully reconstructed does. Its bare levels, the dipole and the work may therefore be far from a real surface's, and so may the line-up where the crystals hardly bond.", "The Fermi level has reached r²SCAN's own valence band, whose carriers hold it back, so the barriers are less sure. The edges are read just behind the relaxed atoms."]}, "run_times": ["structure search with the learned potential PET-MAD and D3 (88 atoms): 143 s on 16 vCPUs (Intel Xeon).", "r²SCAN+rVV10 potentials and edges of a bulk crystal in our DFT code (4 atoms): 4 s on 16 vCPUs (AMD EPYC).", "HSE06 band edges of a bulk crystal in our DFT code (4 atoms): 7 s on 16 vCPUs (AMD EPYC).", "r²SCAN+rVV10 relaxation of a slab in our DFT code, 3 runs (36 to 88 atoms): 42 to 84 s each on 16 vCPUs (AMD EPYC).", "r²SCAN+rVV10 single point of a slab in our DFT code, 3 runs (36 to 88 atoms): 13 to 67 s each on 16 vCPUs (AMD EPYC, Intel Xeon)."]}